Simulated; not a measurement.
{"reaction": "Zn(C2H5)2 + HCl → Zn(C2H5)Cl + C2H6", "what": "Protolysis in the gas: the Cl of HCl takes the place of C2H5 on Zn, and that leaves with its H.", "about": "One reaction of two uncharged molecules in the gas. The first is a precursor for atomic layer or chemical vapour deposition, a fragment of one or the product of its earlier exchanges, and the other a co-reactant, etchant, by-product or radical that it may meet. Such reactions run where doses overlap, and are only analogues of those on a surface. The reaction was listed by rule, so the same pair may react faster in another way, and its molecules may never have been made. Each is taken as a monomer, though some, such as BH3 and many of Al's, dimerise. Formulas show which atoms are joined, and no multiple bonds.", "method": {"program": "PySCF 2.15.1, in Gaussian basis sets with density fitting. Elements beyond Kr have scalar-relativistic core potentials, and lighter ones no relativity.", "search": "The learned potential OrbMol-v2 searched each molecule's shapes, conformers and spins. It sought the path from random guesses with the bonds half made, and by drawing the free molecules together, and followed each saddle down on both sides. Isomers of one complex are taken to interconvert freely.", "structures": "The lowest few forms of each molecule and the lowest path's saddles were relaxed in ωB97X-D3(BJ), in def2-TZVP with def2-SVP on C and H. So were that path's intermediates, and the reactants' complex and the deepest one where the potential binds them by over 34 kJ/mol, in one whole spin. That functional also gave the harmonic vibrations (by finite differences), the dipoles, the Mayer bond orders and the Hirshfeld charges, whose free atoms are spherical, spin-restricted Hartree–Fock ones.", "energies": "Single points on those structures in def2-TZVPD, with no counterpoise correction. ωB97M-V is the main method, and each molecule has the spin that is lowest in it. Open shells are unrestricted, and so is a singlet saddle, pair's complex or molecule with a partly filled d shell, where ωB97X-D3(BJ) finds that lower. Those states were tested for stability only in that functional, from which the others start. The d⁰ molecules of Cr, Ru and Os were tested too, unless a doubt says otherwise, but are taken as open shells only where all four functionals prefer that by 8 kJ/mol or more, since exact exchange favours it. Other singlet molecules are restricted and untested. r²SCAN has no exact exchange, and usually puts barriers too low. Spin–orbit coupling is left out, but for the levels of free O, OH and halogen atoms, which are from separate first-order PBE0 runs in our DFT code.", "CCSD(T)": "On restricted Hartree–Fock orbitals with a frozen core, in def2-TZVPP, plus MP2's change on going to def2-QZVPP. It isn't extrapolated to a complete basis. Transition metals' outer s and p shells, and the d shells of Ga to Br and In to I, are correlated in these valence bases with no counterpoise correction, which overbinds their saddles and complexes (by up to 26 kJ/mol, or 39%, in a few tests in MP2).", "thermal_terms": "Ideal gases at 1 bar, of rigid rotors with unscaled harmonic vibrations, each in one conformer. The entropy of modes under about 100 cm⁻¹ is damped by Grimme's formula. All the methods share these terms.", "rates": "Transition-state theory from the free reactants over each saddle, with Eckart's tunnelling. That is in series with their meeting, as hard spheres 5 Å across, and with the products' parting, by detailed balance with such a meeting (or for a single product, with its falling apart at kT/h). They're forward rates, in the limit of high pressure, with any complex in a steady state. An error of 10 kJ/mol changes one eightfold at 300 °C. The shared entropies' error can be tenfold too, and isn't in the spread."}, "known_errors": ["Against measurements on small molecules, ωB97M-V missed three of our five marks. Its reaction enthalpies are off by 7 kJ/mol on average (8%) in 27 cases with no transition metal, which passed, and by 20 (24%) in 14 with one, which missed. Its 16 rates of abstraction are off threefold on average, which passed. Its 12 other rates are off twentyfold, and their changes between like cases by 106%, which missed. The worst are its only two of transition metals: Ti(NMe2)4 with NH3 is ten million times too slow, for no known reason, and Fe(CO)4 with H2, which changes spin, 20,000 times too fast. Its 20 activation energies are off by 7 kJ/mol (42%), which missed. In that order CCSD(T), which lacks that Ti case, is off by 6%, 16%, elevenfold, eightfold and 21%. Four more cases have no calculated rate. Nearly all the rates are of silanes and germanes, and none is of Mo, W, Ru, Rh or Ir, nor of an exchange between centres, a silylation, an addition to an oxo or a transfer of O.", "In 47 random cases with a rate, most of them small, a separate search from other random starts gave one over ten times higher in 1 (2%), by 300,000 times, and over ten times lower in 2.", "DFT refines only the potential's lowest saddle for a stage, unless that fails. "], "molecules": {"Zn(C2H5)2": {"spin": "singlet", "reacting_bonds": ["Zn–C 1.96 Å, order 0.97"], "charges_e": ["Zn +0.48"], "dipole_D": 0.13, "symmetry_number": 2}, "HCl": {"spin": "singlet", "reacting_bonds": ["H–Cl 1.28 Å, order 0.99"], "dipole_D": 1.26, "symmetry_number": 1}, "Zn(C2H5)Cl": {"spin": "singlet", "reacting_bonds": ["Zn–Cl 2.11 Å, order 1.02"], "charges_e": ["Zn +0.50"], "dipole_D": 2.61, "symmetry_number": 1}, "C2H6": {"spin": "singlet", "reacting_bonds": ["H–C 1.10 Å, order 0.98"], "dipole_D": 0.0, "symmetry_number": 6}}, "reaction_enthalpy_at_298_K_kJ_mol": {"ωB97M-V": -170.9, "PW6B95-D3(BJ)": -175.9, "PBE0-D3(BJ)": -171.3, "r²SCAN-D4": -173.6, "CCSD(T)": -165.8, "range": "10.1 kJ/mol, 6% of their mean size", "signs": "agree"}, "of_which_zero_point_kJ_mol": 13.5, "reaction_entropy_at_298_K_J_mol_K": -3.1, "ωB97M-V_reaction_free_energy_at_1_bar_kJ_mol": {"100 °C": -170.0, "200 °C": -169.9, "300 °C": -169.7, "400 °C": -169.3}, "paths": [{"whole_spin": "singlet", "tries": 160, "path": "The lowest found. A lower one may exist.", "stages": [{"saddle_between": "the reactants' complex and the products' complex, by descents on the potential, whose saddle is like this one", "imaginary_mode_cm-1": "958i", "enthalpy_over_the_free_reactants_at_298_K_kJ_mol": {"ωB97M-V": 23.1, "PW6B95-D3(BJ)": 19.1, "PBE0-D3(BJ)": 7.6, "r²SCAN-D4": 0.4, "CCSD(T)": 22.5, "range": "22.7 kJ/mol, 156% of their mean size", "signs": "too near zero to tell"}, "of_which_zero_point_kJ_mol": 0.1, "entropy_at_298_K_J_mol_K": -138.3, "parting": ["Zn–C 2.07 Å, order 0.69", "H–Cl 1.49 Å, order 0.56"], "forming": ["Zn–Cl 2.60 Å, order 0.33", "H–C 1.56 Å, order 0.23"], "charge_on_the_first_reactants_atoms_e": 0.16, "structure_Å": "Zn 0.00 0.00 0.00; C -0.28 0.26 2.04; H -1.33 0.61 1.92; H -0.37 -0.53 2.81; C 0.63 1.38 2.53; H 0.32 1.77 3.52; H 1.67 1.03 2.63; H 0.65 2.24 1.84; C -0.07 0.34 -1.92; H -1.02 -0.09 -2.29; H -0.15 1.43 -2.09; C 1.12 -0.25 -2.68; H 2.07 0.20 -2.36; H 1.21 -1.34 -2.52; H 1.03 -0.09 -3.77; Cl 1.40 -2.01 0.89; H 0.54 -0.96 1.52"}]}], "rates": {"°C": [100, 200, 300, 400], "log10_rate_constant_cm3_per_molecule_and_s": {"ωB97M-V": [-16.7, -16.0, -15.5, -15.1], "PW6B95-D3(BJ)": [-16.1, -15.5, -15.1, -14.8], "PBE0-D3(BJ)": [-14.5, -14.3, -14.0, -13.9], "r²SCAN-D4": [-13.6, -13.5, -13.4, -13.3], "CCSD(T)": [-16.6, -15.9, -15.4, -15.0], "range": [3.1, 2.5, 2.1, 1.8]}, "ωB97M-V_log10_chance_per_collision": [-7.3, -6.6, -6.2, -5.8], "ωB97M-V_limited_at_300_°C_by": "a saddle", "ωB97M-V_tunnelling_factor_at_the_highest_saddle": [1.8, 1.4, 1.3, 1.2]}, "run_times": ["search over shapes, conformers and spins, with the learned potential OrbMol-v2, 4 runs (2 to 15 atoms): 10 to 30 s each on 4 vCPUs (AMD EPYC).", "ωB97X-D3(BJ) relaxations and vibrations, and single points in four functionals, in PySCF (15 atoms): 303 s on 8 vCPUs (AMD EPYC).", "ωB97X-D3(BJ) relaxations and vibrations, and single points in four functionals, in PySCF, 3 runs (2 to 9 atoms): 8 to 205 s each on 4 vCPUs (AMD EPYC).", "search for a reaction's path, with the learned potential OrbMol-v2, 2 runs (17 atoms): 371 to 420 s each on 16 vCPUs (AMD EPYC).", "ωB97X-D3(BJ) saddle search and vibrations, and single points in four functionals, in PySCF (17 atoms): 617 s on 8 vCPUs (AMD EPYC).", "CCSD(T) in a triple-zeta basis, and MP2 in that and a quadruple-zeta one, in PySCF (17 atoms): 5,316 s on 32 vCPUs (Intel Xeon).", "CCSD(T) in a triple-zeta basis, and MP2 in that and a quadruple-zeta one, in PySCF (15 atoms): 1,568 s on 16 vCPUs (AMD EPYC).", "CCSD(T) in a triple-zeta basis, and MP2 in that and a quadruple-zeta one, in PySCF, 2 runs (2 to 8 atoms): 4 to 32 s each on 4 vCPUs (AMD EPYC, Intel Xeon).", "CCSD(T) in a triple-zeta basis, and MP2 in that and a quadruple-zeta one, in PySCF (9 atoms): 350 s on 8 vCPUs (AMD EPYC)."]}